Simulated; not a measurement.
{"formula": "Ti3VIn2", "space_group": "P-3m1", "property": "magnetic ground state among collinear orders", "method": {"name": "r²SCAN", "program": "dft", "known_error": "On metals of V to Ni other than oxides and halides in our tests, it told rightly whether a magnet has a net moment or is an antiferromagnet in 82 of 96, made strong magnets' net moments 14% too large on average, and gave moments to 13 of 22 that have no magnetic order. Its competing phases and elements may have used any of our builds. Put on one zero, their energies agreed within 0.13 meV per atom in nine of ten, but about one magnetic run in fifty ended in another state."}, "notes": ["The moments are spins alone, and a site's is that within a sphere whose radius is about 0.4 of its atom's shortest bond.", "A label such as Ti1 counts that element's sites, in the structure's order.", "Moments that are too large can reverse the polarisation's sign, as they do in iron.", "In our tests r²SCAN made most magnetic metals' net moments too large, a few by over half. A weak moment can be several times too large, and even a large one may not be real."], "caution": "Some of these results are doubtful; see the notes after them.", "values": {"magnetic_order": "ferromagnetic", "kind_of_order_is_decided_in_this_method": true, "net_moment_μB_per_formula_unit": 0.81, "magnetisation_T": 0.087, "site_moments_μB": {"Ti1": -0.49, "Ti2": -0.31, "V": 1.94}, "spin_polarisation_at_fermi_level_percent": -45, "list_of_orders": [{"order": "parallel spins", "energy_meV_per_magnetic_atom": 0}, {"order": "spins opposed in all of the Ti1–V pairs at 2.86 Å, none of the Ti1–Ti1 pairs at 4.67 Å, none of the V–V pairs at 4.67 Å and half at 5.71 Å (0.5 μB on only half of the Ti)", "energy_meV_per_magnetic_atom": 26}, {"order": "spins opposed in none of the V–V pairs at 4.67 Å and all at 5.71 Å (no moment on Ti)", "energy_meV_per_magnetic_atom": 58}]}, "structure": {"cell": {"a": 4.671, "c": 5.711}, "sites": [["Ti", "1a", 0, 0, 0], ["Ti", "2d", "1/3", "2/3", 0.3137], ["V", "1b", 0, 0, 0.5], ["In", "2d", "1/3", "2/3", 0.8]], "relaxed_in": "r²SCAN", "starting_structure": "a guess, made by putting other elements into a known structure and scaling its cell"}, "ground_state": {"method": "r²SCAN", "program": "dft", "energy_above_hull_meV_per_atom": 48}, "notes_on_the_results": {"notes": ["By their coarse meshes of k-points, the list's energies can be several meV off.", "The polarisation is averaged over about 0.1 eV, and is negative since it favours the minority spin.", "The opposed moments on Ti are too small to count in the order's name, and over 0.5 μB they would make it ferrimagnetic.", "This is the lowest state found from seven collinear starts. The list's distances and energies, per V, are from rougher runs with fewer k-points, on the structure relaxed from parallel spins. With the two compared states relaxed and with the full k-points, the best other state lies 4.4 meV per V higher. The best other state turns over less often than the simplest orders do, as with two layers up and two down, or unevenly, as with one spin in four. Against parallel spins, the lowest of the simplest lies at +50 meV per V with the full k-points. The list leaves out further states, from +106 up.", "The best other state, which lay at +26 meV per V in the rougher runs, has relaxed into a structure that differs from the ground state's by a strain of up to 1.0% and shifts of up to 0.17 Å. A start with parallel spins that is relaxed from there reaches no clearly lower form."]}}